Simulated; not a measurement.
{"material": "Fm-3m PbS(100) on Fd-3m C(111)", "family": "junctions of semiconductors and insulators", "design": {"substrate": "C", "film": "PbS", "fit": 1}, "method": "One abrupt interface between two stoichiometric slabs in vacuum, at 0 K, with the film strained to the substrate. Indices are on the axes of each space group's standard setting. Each crystal was relaxed beforehand in r²SCAN+rVV10 in VASP. The learned potential PET-MAD ranked its faces and endings, and with D3 chose the arrangement, and but for magnetic metals and some other magnets set the film's thinning and inner displacements and each slab's far face, which DFT holds as they are. r²SCAN+rVV10 in our DFT code (PAW, 480 eV, dipole correction) relaxed up to 6 Å on each side of the interface, and the same atoms of each slab alone, for up to three pairs of endings. The values are those of the pair with the highest work of separation less the cost of its two cuts, which is the potential's less what the bare slabs gain in DFT. Band edges are those of the unstrained bulk crystals in HSE06, plus any spin–orbit shift, lined up by the atoms' potentials in each slab's middle, and followed to the interface along any field there. The spin–orbit shifts of PbS are HSE06's own, on that build. They're how far the whole zone's edges move, against the mean potential, when the coupling is turned on.", "check_against_measurements": {"summary": "The valence offsets were compared with published measurements on 103 pairs, whatever face was measured, and the conduction offsets on 40, many of them derived from measured gaps. They were 0.91 and 0.93 eV off (root mean square). Half of the valence offsets were within 0.38 eV, but 19 missed by over 1 eV, and the worst by 3.9 eV. Sorted afterwards, those with a face that is said to be made neutral by a partly filled plane, or with a warning of a field, did no better than predicting no change, and those with a gap of over 6 eV were about 1.2 eV off. The work and the dipole are unchecked. About a fifth of the library was added after this comparison: most of its magnets, ordered alloys and semimetals, every crystal of over 24 atoms, and those with Pr, Nd or a noble gas.", "properties": {"valence offset": {"bar": "missed, with a mean error in a change of 0.92 eV, against a bar of 0.35 and 1.76 for predicting no change", "least_change_taken_as_resolved": "0.95 eV"}, "conduction offset": {"bar": "missed, with a mean error in a change of 0.70 eV, against a bar of 0.35 and 1.42 for predicting no change", "least_change_taken_as_resolved": "0.95 eV"}}}, "known_limit": "Our DFT code often warns that a k-mesh, which is shifted off Γ, lacks the crystal's symmetry. For 107 bulk crystals with that warning, the HSE06 gaps were within 0.1 eV of VASP's. Its effect on the slabs is untested.", "warnings": ["Nothing tests how far the two crystals would react in time, or whether this interface could be grown. Other faces, endings or oxygen contents can give very different values."], "caution": "Some of these results are doubtful; see the notes after them.", "substrate": {"formula": "C", "space_group": "Fd-3m", "lattice_lengths_A": [3.559, 3.559, 3.559], "face": "(111)", "cells_in_the_ending": 1, "outer_planes_before_relaxing": "C, C at 0.5 Å, C at 2.1 Å, C at 2.6 Å", "hse06_gap_eV": 5.3, "r2scan_rvv10_gap_without_spin_orbit_coupling_eV": 4.34, "spin_orbit_coupling_included": false, "bare_ionisation_energy_eV": null, "bare_electron_affinity_eV": null}, "film": {"formula": "PbS", "space_group": "Fm-3m", "lattice_lengths_A": [5.944, 5.944, 5.944], "face": "(100)", "cells_in_the_ending": 1, "outer_planes_before_relaxing": "PbS, PbS at 3.0 Å", "on_the_relaxed_bare_face": "each element's outermost atom lies at a depth of 0.0 Å for Pb and 0.0 Å for S", "note": "The lattice lengths are the unstrained crystal's, and the bare levels the strained film's.", "hse06_gap_eV": 0.3, "r2scan_rvv10_gap_without_spin_orbit_coupling_eV": 0.59, "spin_orbit_coupling_included": true, "bare_ionisation_energy_eV": null, "bare_electron_affinity_eV": null}, "fit": "3 cells of PbS(100) on 10 of C(111), with [011] along [1-21], in 54.8 Å² and 198 atoms; the film is strained by +3.7% and −0.2% in the plane and −0.3% along its normal", "values": {"valence_offset_eV": null, "conduction_offset_eV": null, "work_of_separation_J_per_m2": null, "shortest_distance_across_A": 1.85, "interface_dipole_eV": null, "alignment": null}, "standard_errors": {}, "definitions": {"valence_offset_eV": "The film's valence edge less the substrate's.", "conduction_offset_eV": "The film's conduction edge less the substrate's.", "work_of_separation_J_per_m2": "The energy to part the interface into two relaxed slabs, with the film still strained.", "shortest_distance_across_A": "The shortest distance between an atom of the substrate and one of the film.", "interface_dipole_eV": "How far joining raises the film's levels against the substrate's, from where a common vacuum level puts them."}, "search": ["C ends, before relaxing and in one cell of its face, in C, C at 0.5 Å, C at 2.1 Å, C at 2.6 Å", "PbS ends, before relaxing and in one cell of its face, in PbS, PbS at 3.0 Å", "the far face of C, away from the interface, is capped with hydrogen, which the count of atoms includes"], "other_endings": [], "bonding": "shortest distance across 1.85 Å (S–C, the film's atom first); contacts within 1.17 times their covalent radii and 0.7 Å of both atoms' shortest: S–C 5.5 per nm² at 1.85–1.88 Å, Pb–C 5.5 per nm² at 2.34–2.41 Å", "structure": {"cell_A": [[0.0, 4.359, 0.0], [-12.582, 0.0, 0.0], [0.0, 0.0, 50.4]], "symbols": "C C C C C C C C C C C C C C H C C C C C C C C C C C C C C H C C C C C C C C C C C C C C H C C C C C C C C C C C C C C H C C C C C C C C C C C C C C H C C C C C C C C C C C C C C H C C C C C C C C C C C C C C H C C C C C C C C C C C C C C H C C C C C C C C C C C C C C H C C C C C C C C C C C C C C H Pb S Pb S Pb S Pb S Pb S Pb S Pb S Pb S Pb S Pb S Pb S Pb S Pb S Pb S Pb S Pb S Pb S Pb S Pb S Pb S Pb S Pb S Pb S Pb S", "substrate_atoms": 150, "positions_from_the_learned_potential_A": [[-8.81, 0.73, 7.82], [-10.07, 1.45, 8.31], [-10.07, 1.45, 9.85], [-10.07, 4.36, 10.36], [-10.07, 0.0, 11.9], [-8.81, 0.73, 12.41], [-8.81, 0.73, 13.95], [-10.07, 1.45, 14.47], [-10.07, 1.45, 16.01], [-10.07, 0.0, 16.52], [-10.07, 4.35, 18.06], [-8.82, 0.73, 18.55], [-8.8, 0.72, 20.14], [-10.06, 1.44, 20.65], [-8.81, 0.73, 6.72], [-10.07, 2.91, 7.82], [-11.32, 3.63, 8.31], [-11.32, 3.63, 9.85], [-11.32, 2.18, 10.36], [-11.32, 2.18, 11.9], [-10.07, 2.91, 12.41], [-10.07, 2.91, 13.95], [-11.32, 3.63, 14.47], [-11.32, 3.63, 16.01], [-11.32, 2.18, 16.52], [-11.32, 2.18, 18.05], [-10.07, 2.9, 18.57], [-10.07, 2.91, 20.17], [-11.33, 3.63, 20.58], [-10.06, 2.91, 6.72], [-6.29, 0.73, 7.82], [-7.55, 1.45, 8.31], [-7.55, 1.45, 9.85], [-7.55, 4.36, 10.36], [-7.55, 0.0, 11.9], [-6.29, 0.73, 12.41], [-6.29, 0.73, 13.95], [-7.55, 1.45, 14.47], [-7.55, 1.45, 16.01], [-7.55, 0.0, 16.52], [-7.55, 4.36, 18.06], [-6.29, 0.73, 18.55], [-6.33, 0.72, 20.13], [-7.57, 1.46, 20.48], [-6.29, 0.73, 6.72], [-7.55, 2.91, 7.82], [-8.81, 3.63, 8.31], [-8.81, 3.63, 9.85], [-8.81, 2.18, 10.36], [-8.81, 2.18, 11.9], [-7.55, 2.91, 12.41], [-7.55, 2.91, 13.95], [-8.81, 3.63, 14.47], [-8.81, 3.63, 16.01], [-8.81, 2.18, 16.52], [-8.81, 2.18, 18.05], [-7.55, 2.9, 18.53], [-7.56, 2.9, 20.12], [-8.8, 3.63, 20.58], [-7.55, 2.91, 6.72], [-3.77, 0.73, 7.82], [-5.03, 1.45, 8.31], [-5.03, 1.45, 9.85], [-5.03, 4.36, 10.36], [-5.03, 0.0, 11.9], [-3.77, 0.73, 12.41], [-3.77, 0.73, 13.95], [-5.03, 1.45, 14.47], [-5.03, 1.45, 16.01], [-5.03, 0.0, 16.52], [-5.03, 4.36, 18.08], [-3.78, 0.73, 18.61], [-3.77, 0.72, 20.23], [-5.09, 1.45, 20.67], [-3.77, 0.73, 6.72], [-5.03, 2.91, 7.82], [-6.29, 3.63, 8.31], [-6.29, 3.63, 9.85], [-6.29, 2.18, 10.36], [-6.29, 2.18, 11.9], [-5.03, 2.91, 12.41], [-5.03, 2.91, 13.95], [-6.29, 3.63, 14.47], [-6.29, 3.63, 16.01], [-6.29, 2.18, 16.52], [-6.29, 2.18, 18.06], [-5.03, 2.9, 18.59], [-5.06, 2.92, 20.19], [-6.33, 3.64, 20.58], [-5.03, 2.91, 6.72], [-1.26, 0.73, 7.82], [-2.52, 1.45, 8.31], [-2.52, 1.45, 9.85], [-2.52, 4.36, 10.36], [-2.52, 0.0, 11.9], [-1.26, 0.73, 12.41], [-1.26, 0.73, 13.95], [-2.52, 1.45, 14.47], [-2.52, 1.45, 16.01], [-2.52, 0.0, 16.52], [-2.52, 0.0, 18.08], [-1.26, 0.73, 18.56], [-1.23, 0.72, 20.14], [-2.47, 1.46, 20.68], [-1.26, 0.73, 6.72], [-2.52, 2.91, 7.82], [-3.77, 3.63, 8.31], [-3.77, 3.63, 9.85], [-3.77, 2.18, 10.36], [-3.77, 2.18, 11.9], [-2.52, 2.91, 12.41], [-2.52, 2.91, 13.95], [-3.77, 3.63, 14.47], [-3.77, 3.63, 16.01], [-3.77, 2.18, 16.52], [-3.77, 2.18, 18.08], [-2.51, 2.91, 18.59], [-2.5, 2.93, 20.19], [-3.78, 3.62, 20.68], [-2.51, 2.91, 6.72], [-11.32, 0.73, 7.82], [-12.58, 1.45, 8.31], [-12.58, 1.45, 9.85], [-12.58, 4.36, 10.36], [0.0, 0.0, 11.9], [-11.32, 0.73, 12.41], [-11.32, 0.73, 13.95], [-12.58, 1.45, 14.47], [-12.58, 1.45, 16.01], [0.0, 0.0, 16.52], [-0.0, 0.0, 18.06], [-11.32, 0.73, 18.55], [-11.33, 0.72, 20.15], [-12.56, 1.45, 20.5], [-11.32, 0.73, 6.72], [-12.58, 2.91, 7.82], [-1.26, 3.63, 8.31], [-1.26, 3.63, 9.85], [-1.26, 2.18, 10.36], [-1.26, 2.18, 11.9], [-0.0, 2.91, 12.41], [-0.0, 2.91, 13.95], [-1.26, 3.63, 14.47], [-1.26, 3.63, 16.01], [-1.26, 2.18, 16.52], [-1.26, 2.18, 18.06], [-12.58, 2.91, 18.54], [-12.57, 2.9, 20.12], [-1.22, 3.64, 20.59], [-12.58, 2.91, 6.72], [-1.99, 3.97, 43.68], [-4.09, 1.75, 43.65], [-4.09, 1.77, 40.89], [-1.99, 3.94, 40.92], [-1.99, 3.95, 37.78], [-4.09, 1.77, 37.78], [-4.09, 1.77, 34.82], [-1.99, 3.95, 34.82], [-1.99, 3.95, 31.86], [-4.09, 1.77, 31.86], [-4.09, 1.77, 28.9], [-1.99, 3.95, 28.9], [-1.99, 4.09, 26.06], [-4.09, 1.61, 26.13], [-3.81, 3.6, 23.15], [-2.12, 1.47, 22.49], [-10.37, 3.97, 43.68], [-12.47, 1.75, 43.65], [-12.48, 1.77, 40.89], [-10.38, 3.94, 40.92], [-10.38, 3.95, 37.78], [-12.48, 1.77, 37.78], [-12.48, 1.77, 34.82], [-10.38, 3.95, 34.82], [-10.38, 3.95, 31.86], [-12.48, 1.77, 31.86], [-12.48, 1.77, 28.9], [-10.38, 3.95, 28.9], [-10.39, 4.12, 26.03], [-12.48, 1.64, 26.07], [-12.38, 3.74, 22.76], [-10.04, 1.44, 22.5], [-6.18, 3.97, 43.68], [-8.28, 1.75, 43.65], [-8.28, 1.77, 40.89], [-6.18, 3.94, 40.92], [-6.19, 3.95, 37.78], [-8.28, 1.77, 37.78], [-8.28, 1.77, 34.82], [-6.19, 3.95, 34.82], [-6.19, 3.95, 31.86], [-8.28, 1.77, 31.86], [-8.28, 1.77, 28.9], [-6.19, 3.95, 28.9], [-6.19, 4.08, 26.05], [-8.26, 1.63, 26.08], [-7.89, 3.72, 22.78], [-5.46, 1.48, 22.48]], "relaxed_positions_A": [[-8.81, 0.73, 7.82], [-10.07, 1.45, 8.31], [-10.07, 1.45, 9.85], [-10.07, 4.36, 10.36], [-10.07, 0.0, 11.9], [-8.81, 0.73, 12.41], [-8.81, 0.73, 13.95], [-10.07, 1.45, 14.47], [-10.07, 1.45, 16.01], [-10.07, 0.0, 16.52], [-10.06, 4.36, 18.07], [-8.82, 0.73, 18.58], [-8.81, 0.73, 20.17], [-10.07, 1.47, 20.67], [-8.81, 0.73, 6.72], [-10.07, 2.91, 7.82], [-11.32, 3.63, 8.31], [-11.32, 3.63, 9.85], [-11.32, 2.18, 10.36], [-11.32, 2.18, 11.9], [-10.07, 2.91, 12.41], [-10.07, 2.91, 13.95], [-11.32, 3.63, 14.47], [-11.32, 3.63, 16.01], [-11.32, 2.18, 16.52], [-11.32, 2.18, 18.07], [-10.07, 2.91, 18.6], [-10.06, 2.93, 20.19], [-11.33, 3.64, 20.64], [-10.06, 2.91, 6.72], [-6.29, 0.73, 7.82], [-7.55, 1.45, 8.31], [-7.55, 1.45, 9.85], [-7.55, 4.36, 10.36], [-7.55, 0.0, 11.9], [-6.29, 0.73, 12.41], [-6.29, 0.73, 13.95], [-7.55, 1.45, 14.47], [-7.55, 1.45, 16.01], [-7.55, 0.0, 16.52], [-7.55, 4.36, 18.07], [-6.29, 0.73, 18.54], [-6.32, 0.73, 20.1], [-7.55, 1.46, 20.48], [-6.29, 0.73, 6.72], [-7.55, 2.91, 7.82], [-8.81, 3.63, 8.31], [-8.81, 3.63, 9.85], [-8.81, 2.18, 10.36], [-8.81, 2.18, 11.9], [-7.55, 2.91, 12.41], [-7.55, 2.91, 13.95], [-8.81, 3.63, 14.47], [-8.81, 3.63, 16.01], [-8.81, 2.18, 16.52], [-8.81, 2.18, 18.07], [-7.54, 2.9, 18.55], [-7.54, 2.91, 20.2], [-8.8, 3.64, 20.65], [-7.55, 2.91, 6.72], [-3.77, 0.73, 7.82], [-5.03, 1.45, 8.31], [-5.03, 1.45, 9.85], [-5.03, 4.36, 10.36], [-5.03, 0.0, 11.9], [-3.77, 0.73, 12.41], [-3.77, 0.73, 13.95], [-5.03, 1.45, 14.47], [-5.03, 1.45, 16.01], [-5.03, 0.0, 16.52], [-5.03, 4.36, 18.07], [-3.77, 0.74, 18.61], [-3.78, 0.74, 20.22], [-5.09, 1.47, 20.64], [-3.77, 0.73, 6.72], [-5.03, 2.91, 7.82], [-6.29, 3.63, 8.31], [-6.29, 3.63, 9.85], [-6.29, 2.18, 10.36], [-6.29, 2.18, 11.9], [-5.03, 2.91, 12.41], [-5.03, 2.91, 13.95], [-6.29, 3.63, 14.47], [-6.29, 3.63, 16.01], [-6.29, 2.18, 16.52], [-6.29, 2.18, 18.06], [-5.03, 2.91, 18.57], [-5.04, 2.93, 20.15], [-6.3, 3.65, 20.51], [-5.03, 2.91, 6.72], [-1.26, 0.73, 7.82], [-2.52, 1.45, 8.31], [-2.52, 1.45, 9.85], [-2.52, 4.36, 10.36], [-2.52, 0.0, 11.9], [-1.26, 0.73, 12.41], [-1.26, 0.73, 13.95], [-2.52, 1.45, 14.47], [-2.52, 1.45, 16.01], [-2.52, 0.0, 16.52], [-2.52, 0.0, 18.07], [-1.26, 0.73, 18.55], [-1.24, 0.73, 20.11], [-2.48, 1.47, 20.66], [-1.26, 0.73, 6.72], [-2.52, 2.91, 7.82], [-3.77, 3.63, 8.31], [-3.77, 3.63, 9.85], [-3.77, 2.18, 10.36], [-3.77, 2.18, 11.9], [-2.52, 2.91, 12.41], [-2.52, 2.91, 13.95], [-3.77, 3.63, 14.47], [-3.77, 3.63, 16.01], [-3.77, 2.18, 16.52], [-3.77, 2.18, 18.07], [-2.52, 2.91, 18.59], [-2.51, 2.94, 20.17], [-3.78, 3.64, 20.67], [-2.51, 2.91, 6.72], [-11.32, 0.73, 7.82], [-12.58, 1.45, 8.31], [-12.58, 1.45, 9.85], [-12.58, 4.36, 10.36], [0.0, 0.0, 11.9], [-11.32, 0.73, 12.41], [-11.32, 0.73, 13.95], [-12.58, 1.45, 14.47], [-12.58, 1.45, 16.01], [0.0, 0.0, 16.52], [-0.0, 0.0, 18.07], [-11.32, 0.73, 18.57], [-11.33, 0.73, 20.16], [-12.57, 1.47, 20.45], [-11.32, 0.73, 6.72], [-12.58, 2.91, 7.82], [-1.26, 3.63, 8.31], [-1.26, 3.63, 9.85], [-1.26, 2.18, 10.36], [-1.26, 2.18, 11.9], [0.0, 2.91, 12.41], [0.0, 2.91, 13.95], [-1.26, 3.63, 14.47], [-1.26, 3.63, 16.01], [-1.26, 2.18, 16.52], [-1.26, 2.18, 18.06], [-12.59, 2.9, 18.55], [-12.58, 2.91, 20.16], [-1.23, 3.65, 20.58], [-12.58, 2.91, 6.72], [-1.94, 3.95, 43.6], [-4.04, 1.73, 43.57], [-4.04, 1.75, 40.82], [-1.94, 3.92, 40.85], [-1.94, 3.93, 37.71], [-4.04, 1.75, 37.71], [-4.04, 1.75, 34.75], [-1.94, 3.93, 34.75], [-1.94, 3.93, 31.78], [-4.04, 1.75, 31.78], [-4.04, 1.75, 28.82], [-1.94, 3.93, 28.82], [-1.94, 4.08, 25.99], [-4.03, 1.62, 26.06], [-3.88, 3.62, 23.08], [-2.14, 1.5, 22.48], [-10.33, 3.95, 43.6], [-12.43, 1.73, 43.57], [-12.43, 1.75, 40.82], [-10.33, 3.92, 40.85], [-10.33, 3.93, 37.71], [-12.43, 1.75, 37.71], [-12.43, 1.75, 34.75], [-10.33, 3.93, 34.75], [-10.33, 3.93, 31.78], [-12.43, 1.75, 31.78], [-12.43, 1.75, 28.82], [-10.33, 3.93, 28.82], [-10.34, 4.1, 26.0], [-12.42, 1.64, 25.98], [-12.41, 3.75, 22.78], [-10.1, 1.46, 22.56], [-6.13, 3.95, 43.6], [-8.23, 1.73, 43.57], [-8.23, 1.75, 40.82], [-6.13, 3.92, 40.85], [-6.14, 3.93, 37.71], [-8.24, 1.75, 37.71], [-8.24, 1.75, 34.75], [-6.14, 3.93, 34.75], [-6.14, 3.93, 31.78], [-8.24, 1.75, 31.78], [-8.24, 1.75, 28.82], [-6.14, 3.93, 28.82], [-6.13, 4.08, 25.99], [-8.22, 1.62, 26.01], [-8.28, 3.7, 22.93], [-5.58, 1.53, 22.43]], "largest_force_eV_per_A": 0.167}, "notes_on_the_results": {"warnings": ["Alone, the slab of C has states deep in its gap, as a face that isn't fully reconstructed does. Its bare levels, the dipole and the work may therefore be far from a real surface's, and so may the line-up where the crystals hardly bond.", "Spin–orbit coupling may close or invert PbS's gap, so its edges may be out by a few tenths of an eV.", "The joined cell has rearranged, moving an atom of S in PbS by 2.1 Å, and another search could end elsewhere.", "The comparison with measurements had no search of the whole zone, and took every spin–orbit shift from r²SCAN, so it doesn't test how the edges of PbS are found here."], "why_null": "Values of bare_ionisation_energy_eV, bare_electron_affinity_eV, work_of_separation_J_per_m2, interface_dipole_eV, valence_offset_eV, conduction_offset_eV and alignment that aren't known to be sound are left out."}, "run_times": ["structure search with the learned potential PET-MAD and D3 (198 atoms): 586 s on 16 vCPUs (Intel Xeon).", "r²SCAN+rVV10 potentials and edges of a bulk crystal in our DFT code, 2 runs (2 atoms): 5 to 7 s each on 16 vCPUs (AMD EPYC).", "HSE06 band edges of a bulk crystal in our DFT code, 2 runs (2 atoms): 4 to 8 s each on 16 vCPUs (AMD EPYC).", "r²SCAN+rVV10 relaxation of a slab in our DFT code, 4 runs (48 to 198 atoms): 28 to 1,125 s each on 16 vCPUs (AMD EPYC, Intel Xeon).", "r²SCAN+rVV10 single point of a slab in our DFT code, 3 runs (48 to 198 atoms): 29 to 109 s each on 16 vCPUs (AMD EPYC, Intel Xeon).", "HSE06 band edges of C, at listed points and over the zone, in our DFT code (2 atoms): 6 s on 16 vCPUs (AMD EPYC).", "HSE06 band edges of PbS, at listed points and over the zone, in our DFT code (2 atoms): 9 s on 16 vCPUs (AMD EPYC).", "HSE06 band edges of PbS over the zone, without and with spin–orbit coupling, each started from r²SCAN, in our DFT code (2 atoms): 54 s on 16 vCPUs (Intel Xeon)."]}